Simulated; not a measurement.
{"formula": "PdAu2O4", "space_group": "P4/ncc", "property": "Bader charges", "method": {"name": "r²SCAN, with Bader's analysis of the density", "program": "our DFT code", "known_error": "In our tests on over 100 crystals, our DFT code's and VASP's mean charges of an element differed by 0.01 e in the median, and by about 0.3 e at most, in perchlorates, where our DFT code's match a calculation with all the electrons."}, "notes": ["A Bader charge is not an oxidation state: in a salt it's usually smaller, and in an alloy it also counts how the atoms share the space.", "Our own script averages the atoms' charges, and gives any maximum of the density on a bond between two like atoms of a non-metal or metalloid to those atoms.", "Electrons between the atoms, as in an electride, count as an atom's unless the density has a maximum there.", "The values leave out spin–orbit coupling."], "structure": {"origin_choice": 2, "cell": {"a": 8.043, "c": 5.557}, "sites": [["Pd", "4c", 0.25, 0.25, 0.0083], ["Au", "8f", 0.1203, 0.8797, 0.25], ["O", "16g", 0.0037, 0.2268, 0.025]], "relaxed_in": "r²SCAN", "starting_structure": "a guess, made by putting other elements into another crystal's structure, and relaxing or resizing it with learned potentials"}, "values": {"mean_charges_e": {"Pd": 1.03, "Au": 1.19, "O": -0.85}, "mean_basin_volumes_Å3": {"Pd": 13.7, "Au": 16.5, "O": 10.8}}, "ground_state": {"method": "r²SCAN", "program": "our DFT code", "energy_above_hull_meV_per_atom": 0, "magnetic_order": "none"}, "run_times": {"this_property": ["Our DFT code, r²SCAN single point with Bader charges (28 atoms, 250 k-points): 20 s on 16 vCPUs (AMD EPYC)."]}}